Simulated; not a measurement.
{"material": "P6₃/mmc Os(10-10) on Pnma La₂S₃(100)", "family": "metals on semiconductors and insulators", "design": {"substrate": "La2S3", "film": "Os", "fit": 1}, "method": "Our DFT code. r²SCAN+rVV10 with PAW at 480 eV and a dipole correction, on two stoichiometric slabs that meet at one interface, in vacuum. A metal's slab is about 12 Å thick, and another's about 18 to 22 Å, or less in the densest crystals. The learned potential PET-MAD, with D3, thins the strained film, relaxes each slab's far face, and searches the placings of a few stored endings. It moves a magnetic metal, and some other magnets, only as a whole, and those thin as a usual metal does. For up to three pairs of endings, DFT then relaxes up to 6 Å on each side of the interface, with the rest of the film rigid, and the same atoms of each slab alone. The values are those of the pair with the highest work of separation less the cost of its two cuts, which is the potential's less what the bare slabs gain in DFT. Band edges are the unstrained bulk crystals' in HSE06, plus spin–orbit shifts from r²SCAN in VASP where an element is as heavy as Cu (in a magnet, only with Se, Br, Te or I). They are lined up by the atoms' potentials in each slab's middle, and followed to the interface along any field there. Where a metal's carriers enter r²SCAN's own bands, they are read just behind the relaxed atoms. The crystals were relaxed once beforehand in VASP's r²SCAN+rVV10, and PET-MAD ranked their faces.", "check_against_measurements": {"summary": "The barriers were compared with published measurements on 249 pairs, whatever face was measured and with a pair's two barriers related by its measured gap, and were 0.45 eV off for electrons and 0.53 for holes (root mean square), with the largest misses on wide gaps. Their differences between two substrates under one metal beat predicting none, though for electrons only narrowly without the gaps of over 5 eV, but those between two metals on one substrate didn't: they were 0.44 eV off against 0.38, though 70% of those measured at 0.2 eV or more had the right sign. The works were compared with those of 62 pairs, mostly from liquid drops on ceramics or glass and then raised by 28% (the median by which the solid metals' calculated surface energies exceed their liquids' measured surface tensions), and were 0.76 J/m² too high on average, most of all on nitrides, SiC and diamond, and their differences were worse than predicting none (1.04 against 0.54 J/m²). The dipole is unchecked. Where two metals' barriers were calculated to differ by 0.65 eV or more, the measured difference was typically a third of that, so a ranking of metals is the calculation's, and may not hold in real contacts. The 25 electron barriers that were calculated at 0.6 eV or less, with 1.5 eV or more for holes, were 0.5 eV too low on average. About a fifth of the library was added after this comparison: most of its magnets, ordered alloys and semimetals, every crystal of over 24 atoms, and those with Pr, Nd or a noble gas. Eleven electron barriers with those metals, seven of them Cr's, were then 0.77 eV off, or 0.43 without Cr on BN, which was 2.2 eV too low. Three more were stopped unfinished.", "properties": {"electron barrier": {"bar": "missed, with an error in a change of substrate of 0.63 eV, against a bar of 0.40 and 1.31 for predicting no change", "least_change_taken_as_resolved": "0.65 eV"}, "hole barrier": {"bar": "missed, with an error in a change of substrate of 0.80 eV, against a bar of 0.40 and 1.71 for predicting no change", "least_change_taken_as_resolved": "0.8 eV"}}, "failed": {"a barrier's change between two metals on one substrate": "an error of 0.44 eV, against a bar of 0.40 and 0.38 for predicting no change", "work of separation": "an error in a change of 1.04 J/m², against a bar of 0.45 and 0.54 for predicting no change"}}, "known_limit": "Against measurements of liquid metals on crystals with a gap, this method's works of separation did worse than predicting no change. They are those of ideal, clean faces, and can be many times the measured ones, above all on diamond, SiC and nitrides.", "no_result": "The band edges of bulk La₂S₃ couldn't be calculated, so no DFT was run on the interface. The electrons did not reach self-consistency.", "run_times": ["structure search with the learned potential PET-MAD and D3 (120 atoms): 200 s on 16 vCPUs (AMD EPYC).", "r²SCAN+rVV10 potentials and edges of a bulk crystal in our DFT code (20 atoms): 9 s on 16 vCPUs (AMD EPYC).", "HSE06 band edges of a bulk crystal in our DFT code (20 atoms): 6 s on 60 vCPUs (AMD EPYC).", "a step, with no result: 318 s on 16 vCPUs (AMD EPYC)."]}